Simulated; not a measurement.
{"material": "Immm K₂PtS₂(011) on P6/mmm Li₃N(10-10)", "family": "junctions of semiconductors and insulators", "design": {"substrate": "Li3N", "film": "K2PtS2", "fit": 1}, "method": "One abrupt interface between two stoichiometric slabs in vacuum, at 0 K, with the film strained to the substrate. Indices are on the axes of each space group's standard setting. Each crystal was relaxed beforehand in r²SCAN+rVV10 in VASP. The learned potential PET-MAD ranked its faces and endings, and with D3 chose the arrangement, and but for magnetic metals and some other magnets set the film's thinning and inner displacements and each slab's far face, which DFT holds as they are. r²SCAN+rVV10 in our DFT code (PAW, 480 eV, dipole correction) relaxed up to 6 Å on each side of the interface, and the same atoms of each slab alone, for up to three pairs of endings. The values are those of the pair with the highest work of separation less the cost of its two cuts, which is the potential's less what the bare slabs gain in DFT. Band edges are those of the unstrained bulk crystals in HSE06, plus any spin–orbit shift from r²SCAN in VASP, lined up by the atoms' potentials in each slab's middle, and followed to the interface along any field there.", "check_against_measurements": {"summary": "The valence offsets were compared with published measurements on 103 pairs, whatever face was measured, and the conduction offsets on 40, many of them derived from measured gaps. They were 0.91 and 0.93 eV off (root mean square). Half of the valence offsets were within 0.38 eV, but 19 missed by over 1 eV, and the worst by 3.9 eV. Sorted afterwards, those with a face that is said to be made neutral by a partly filled plane, or with a warning of a field, did no better than predicting no change, and those with a gap of over 6 eV were about 1.2 eV off. The work and the dipole are unchecked. About a fifth of the library was added after this comparison: most of its magnets, ordered alloys and semimetals, every crystal of over 24 atoms, and those with Pr, Nd or a noble gas.", "properties": {"valence offset": {"bar": "missed, with a mean error in a change of 0.92 eV, against a bar of 0.35 and 1.76 for predicting no change", "least_change_taken_as_resolved": "0.95 eV"}, "conduction offset": {"bar": "missed, with a mean error in a change of 0.70 eV, against a bar of 0.35 and 1.42 for predicting no change", "least_change_taken_as_resolved": "0.95 eV"}}}, "known_limit": "Our DFT code often warns that a k-mesh, which is shifted off Γ, lacks the crystal's symmetry. For 107 bulk crystals with that warning, the HSE06 gaps were within 0.1 eV of VASP's. Its effect on the slabs is untested.", "warnings": ["Nothing tests how far the two crystals would react in time, or whether this interface could be grown. Other faces, endings or oxygen contents can give very different values."], "substrate": {"formula": "Li3N", "space_group": "P6/mmm", "lattice_lengths_A": [3.611, 3.611, 3.853], "face": "(10-10)", "cells_in_the_ending": 1, "outer_planes_before_relaxing": "Li, LiN at 1.0 Å, Li at 2.1 Å", "on_the_relaxed_bare_face": "each element's outermost atom lies at a depth of 0.0 Å for Li and 1.1 Å for N", "hse06_gap_eV": 2.01, "r2scan_rvv10_gap_without_spin_orbit_coupling_eV": 1.44, "spin_orbit_coupling_included": false, "bare_ionisation_energy_eV": 3.29, "bare_electron_affinity_eV": 1.29}, "film": {"formula": "K2PtS2", "space_group": "Immm", "lattice_lengths_A": [3.61, 7.057, 9.307], "face": "(011)", "cells_in_the_ending": 1, "outer_planes_before_relaxing": "K, S at 0.5 Å, Pt at 1.7 Å, S at 3.0 Å", "on_the_relaxed_bare_face": "each element's outermost atom lies at a depth of 0.0 Å for K, 0.3 Å for S and 1.6 Å for Pt", "note": "The lattice lengths are the unstrained crystal's, and the bare levels the strained film's.", "hse06_gap_eV": 2.4, "r2scan_rvv10_gap_without_spin_orbit_coupling_eV": 1.49, "spin_orbit_coupling_included": true, "bare_ionisation_energy_eV": 3.65, "bare_electron_affinity_eV": 1.25}, "fit": "2 cells of K₂PtS₂(011) on 3 of Li₃N(10-10), with [100] along [1-210], in 41.7 Å² and 136 atoms; the film is strained by +0.0% and −1.0% in the plane and +0.6% along its normal", "values": {"valence_offset_eV": -1.11, "conduction_offset_eV": -0.71, "work_of_separation_J_per_m2": 0.39, "shortest_distance_across_A": 2.51, "interface_dipole_eV": -0.75, "alignment": "staggered (type II), with the lower conduction edge in K₂PtS₂ and the higher valence edge in Li₃N"}, "standard_errors": {}, "definitions": {"valence_offset_eV": "The film's valence edge less the substrate's.", "conduction_offset_eV": "The film's conduction edge less the substrate's.", "work_of_separation_J_per_m2": "The energy to part the interface into two relaxed slabs, with the film still strained.", "shortest_distance_across_A": "The shortest distance between an atom of the substrate and one of the film.", "interface_dipole_eV": "How far joining raises the film's levels against the substrate's, from where a common vacuum level puts them."}, "search": ["the learned potential PET-MAD, with D3's dispersion, relaxed 32 placings, and has a work of separation of 0.58 J/m² for this one", "Li₃N ends, before relaxing and in one cell of its face, in Li, LiN at 1.0 Å, Li at 2.1 Å", "K₂PtS₂ ends, before relaxing and in one cell of its face, in K, S at 0.5 Å, Pt at 1.7 Å, S at 3.0 Å"], "other_endings": [], "bonding": "shortest distance across 2.51 Å (S–Li, the film's atom first); contacts within 1.17 times their covalent radii and 0.7 Å of both atoms' shortest: S–Li 7.2 per nm² at 2.51–2.70 Å, K–Li 12.0 per nm² at 2.79–3.27 Å, K–N 2.4 per nm² at 3.19 Å", "structure": {"cell_A": [[3.611, 0.0, 0.0], [0.0, 11.56, 0.0], [0.0, 0.0, 60.48]], "symbols": "Li Li N Li Li Li N Li Li Li N Li Li Li N Li Li Li N Li Li Li N Li Li Li N Li Li Li N Li Li Li N Li Li Li N Li Li Li N Li Li Li N Li Li Li N Li Li Li N Li Li Li N Li Li Li N Li Li Li N Li Li Li N Li Li Li N Li Li Li N Li Li Li N Li Li Li N Li Li Li N Li Li Li N Li K S Pt S K K S Pt S K K S Pt S K K S Pt S K K S Pt S K K S Pt S K K S Pt S K K S Pt S K", "substrate_atoms": 96, "positions_from_the_learned_potential_A": [[0.0, 1.92, 7.22], [1.81, 11.56, 8.22], [1.8, 1.92, 8.28], [3.61, 1.92, 9.31], [1.8, 1.93, 10.34], [0.0, 0.0, 11.38], [3.61, 1.93, 11.38], [1.81, 1.93, 12.4], [0.0, 1.93, 13.44], [1.81, 0.0, 14.49], [1.81, 1.93, 14.49], [3.61, 1.93, 15.53], [1.81, 1.93, 16.57], [0.0, 0.0, 17.61], [0.0, 1.93, 17.61], [1.81, 1.93, 18.66], [0.0, 1.93, 19.7], [1.81, 0.0, 20.74], [1.81, 1.93, 20.74], [3.61, 1.93, 21.78], [1.81, 1.93, 22.82], [0.0, 0.0, 23.87], [0.0, 1.93, 23.87], [1.81, 1.93, 24.91], [0.0, 1.93, 25.95], [1.81, 0.01, 26.97], [1.83, 1.94, 26.95], [0.05, 1.95, 28.01], [1.85, 1.9, 29.08], [0.02, 11.56, 30.08], [0.08, 1.92, 30.01], [2.04, 1.97, 31.23], [0.0, 5.78, 7.22], [1.81, 3.85, 8.22], [1.8, 5.78, 8.28], [3.61, 5.78, 9.31], [1.8, 5.78, 10.34], [0.0, 3.85, 11.38], [3.61, 5.78, 11.38], [1.81, 5.78, 12.4], [0.0, 5.78, 13.44], [1.81, 3.85, 14.49], [1.81, 5.78, 14.49], [3.61, 5.78, 15.53], [1.81, 5.78, 16.57], [0.0, 3.85, 17.61], [0.0, 5.78, 17.61], [1.81, 5.78, 18.66], [0.0, 5.78, 19.7], [1.81, 3.85, 20.74], [1.81, 5.78, 20.74], [3.61, 5.78, 21.78], [1.81, 5.78, 22.82], [0.0, 3.85, 23.87], [0.0, 5.78, 23.87], [1.81, 5.78, 24.91], [0.0, 5.78, 25.95], [1.81, 3.86, 26.96], [1.78, 5.79, 26.97], [3.55, 5.87, 28.02], [1.75, 5.6, 29.05], [0.03, 3.84, 30.09], [3.5, 5.78, 30.06], [1.6, 6.17, 31.06], [0.0, 9.63, 7.22], [1.81, 7.71, 8.22], [1.8, 9.63, 8.28], [3.61, 9.63, 9.31], [1.8, 9.63, 10.34], [0.0, 7.71, 11.38], [3.61, 9.63, 11.38], [1.81, 9.63, 12.4], [0.0, 9.63, 13.44], [1.81, 7.71, 14.49], [1.81, 9.63, 14.49], [3.61, 9.63, 15.53], [1.81, 9.63, 16.57], [0.0, 7.71, 17.61], [0.0, 9.63, 17.61], [1.81, 9.63, 18.66], [0.0, 9.63, 19.7], [1.81, 7.71, 20.74], [1.81, 9.63, 20.74], [3.61, 9.63, 21.78], [1.81, 9.63, 22.82], [0.0, 7.71, 23.87], [0.0, 9.63, 23.87], [1.81, 9.63, 24.91], [0.0, 9.63, 25.95], [1.78, 7.72, 27.01], [1.8, 9.64, 26.97], [3.59, 9.6, 28.03], [1.78, 9.77, 29.1], [3.54, 7.71, 30.02], [3.58, 9.62, 30.07], [1.79, 9.18, 31.16], [2.79, 1.28, 53.26], [0.98, 10.29, 52.89], [2.78, 9.42, 51.64], [0.98, 8.5, 50.4], [0.98, 0.11, 49.88], [2.79, 8.74, 47.74], [2.79, 0.35, 47.24], [0.98, 11.0, 46.0], [2.79, 10.09, 44.77], [2.79, 1.71, 44.26], [0.98, 10.3, 42.08], [0.98, 1.91, 41.58], [2.79, 1.0, 40.34], [0.98, 0.09, 39.11], [2.79, 9.04, 38.6], [2.82, 0.34, 36.51], [1.25, 9.21, 35.76], [0.87, 2.65, 34.83], [2.64, 1.78, 33.59], [0.78, 10.92, 33.11], [0.99, 7.06, 53.26], [2.79, 4.52, 52.89], [0.98, 3.64, 51.64], [2.78, 2.72, 50.4], [2.78, 5.89, 49.88], [0.98, 2.96, 47.74], [0.98, 6.13, 47.24], [2.79, 5.22, 46.0], [0.98, 4.31, 44.77], [0.98, 7.48, 44.26], [2.79, 4.52, 42.08], [2.79, 7.69, 41.58], [0.98, 6.78, 40.34], [2.79, 5.87, 39.11], [0.98, 3.26, 38.6], [0.97, 6.17, 36.5], [2.67, 3.59, 36.03], [3.05, 8.36, 34.46], [1.28, 7.59, 33.11], [3.11, 4.94, 33.14]], "relaxed_positions_A": [[0.0, 1.92, 7.22], [1.81, 11.56, 8.22], [1.8, 1.92, 8.28], [3.61, 1.92, 9.31], [1.8, 1.93, 10.34], [0.0, 0.0, 11.38], [3.61, 1.93, 11.38], [1.81, 1.93, 12.4], [0.0, 1.93, 13.44], [1.81, 0.0, 14.49], [1.81, 1.93, 14.49], [3.61, 1.93, 15.53], [1.81, 1.93, 16.57], [0.0, 0.0, 17.61], [0.0, 1.93, 17.61], [1.81, 1.93, 18.66], [0.0, 1.93, 19.7], [1.81, 0.0, 20.74], [1.81, 1.93, 20.74], [3.61, 1.93, 21.78], [1.81, 1.93, 22.82], [0.0, 0.0, 23.87], [0.0, 1.93, 23.87], [1.81, 1.93, 24.91], [0.0, 1.93, 25.95], [1.82, 0.01, 26.97], [1.84, 1.93, 26.97], [0.06, 1.95, 28.02], [1.86, 1.9, 29.08], [0.02, 11.56, 30.11], [0.1, 1.92, 30.06], [2.0, 1.97, 31.23], [0.0, 5.78, 7.22], [1.81, 3.85, 8.22], [1.8, 5.78, 8.28], [3.61, 5.78, 9.31], [1.8, 5.78, 10.34], [0.0, 3.85, 11.38], [3.61, 5.78, 11.38], [1.81, 5.78, 12.4], [0.0, 5.78, 13.44], [1.81, 3.85, 14.49], [1.81, 5.78, 14.49], [3.61, 5.78, 15.53], [1.81, 5.78, 16.57], [0.0, 3.85, 17.61], [0.0, 5.78, 17.61], [1.81, 5.78, 18.66], [0.0, 5.78, 19.7], [1.81, 3.85, 20.74], [1.81, 5.78, 20.74], [3.61, 5.78, 21.78], [1.81, 5.78, 22.82], [0.0, 3.85, 23.87], [0.0, 5.78, 23.87], [1.81, 5.78, 24.91], [0.0, 5.78, 25.95], [1.81, 3.85, 26.96], [1.78, 5.78, 27.0], [3.56, 5.86, 28.03], [1.76, 5.56, 29.06], [0.03, 3.84, 30.12], [3.49, 5.78, 30.11], [1.62, 6.17, 31.07], [0.0, 9.63, 7.22], [1.81, 7.71, 8.22], [1.8, 9.63, 8.28], [3.61, 9.63, 9.31], [1.8, 9.63, 10.34], [0.0, 7.71, 11.38], [3.61, 9.63, 11.38], [1.81, 9.63, 12.4], [0.0, 9.63, 13.44], [1.81, 7.71, 14.49], [1.81, 9.63, 14.49], [3.61, 9.63, 15.53], [1.81, 9.63, 16.57], [0.0, 7.71, 17.61], [0.0, 9.63, 17.61], [1.81, 9.63, 18.66], [0.0, 9.63, 19.7], [1.81, 7.71, 20.74], [1.81, 9.63, 20.74], [3.61, 9.63, 21.78], [1.81, 9.63, 22.82], [0.0, 7.71, 23.87], [0.0, 9.63, 23.87], [1.81, 9.63, 24.91], [0.0, 9.63, 25.95], [1.79, 7.71, 27.02], [1.8, 9.64, 26.99], [3.6, 9.59, 28.03], [1.79, 9.8, 29.1], [3.54, 7.7, 30.02], [3.59, 9.62, 30.11], [1.79, 9.19, 31.13], [2.81, 1.32, 53.33], [0.99, 10.33, 52.96], [2.8, 9.46, 51.71], [0.99, 8.54, 50.48], [0.99, 0.15, 49.95], [2.8, 8.78, 47.81], [2.8, 0.39, 47.31], [1.0, 11.04, 46.08], [2.8, 10.13, 44.84], [2.8, 1.74, 44.34], [1.0, 10.34, 42.15], [1.0, 1.95, 41.65], [2.8, 1.04, 40.42], [1.0, 0.13, 39.18], [2.8, 9.08, 38.68], [2.84, 0.35, 36.52], [1.23, 9.24, 35.86], [0.88, 2.66, 34.88], [2.65, 1.78, 33.64], [0.77, 10.89, 33.1], [1.0, 7.1, 53.33], [2.8, 4.55, 52.96], [0.99, 3.68, 51.71], [2.8, 2.76, 50.48], [2.8, 5.93, 49.95], [1.0, 3.0, 47.81], [1.0, 6.17, 47.31], [2.8, 5.26, 46.08], [1.0, 4.35, 44.84], [1.0, 7.52, 44.34], [2.8, 4.56, 42.15], [2.8, 7.73, 41.65], [1.0, 6.82, 40.42], [2.8, 5.91, 39.18], [1.0, 3.3, 38.68], [0.98, 6.18, 36.49], [2.68, 3.58, 36.1], [3.03, 8.38, 34.56], [1.26, 7.59, 33.23], [3.1, 4.92, 33.16]], "largest_force_eV_per_A": 0.028}, "run_times": ["structure search with the learned potential PET-MAD and D3 (136 atoms): 271 s on 16 vCPUs (AMD EPYC).", "r²SCAN+rVV10 potentials and edges of a bulk crystal in our DFT code, 2 runs (4 to 5 atoms): 4 to 10 s each on 16 vCPUs (AMD EPYC, Intel Xeon).", "HSE06 band edges of a bulk crystal in our DFT code, 2 runs (4 to 5 atoms): 6 to 16 s each on 16 vCPUs (AMD EPYC, Intel Xeon).", "r²SCAN+rVV10 relaxation of a slab in our DFT code, 3 runs (40 to 136 atoms): 39 to 925 s each on 16 vCPUs (Intel Xeon).", "r²SCAN+rVV10 single point of a slab in our DFT code, 3 runs (40 to 136 atoms): 27 to 213 s each on 16 vCPUs (Intel Xeon)."]}